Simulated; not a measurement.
{"formula": "Sr6Si5N2", "space_group": "Pmmn", "property": "plasma frequency and Fermi velocity", "method": {"name": "r²SCAN", "program": "The DFT code and BoltzTraP2 26.3.1", "known_error": "In our tests on 28 metals, its plasma frequencies missed the measured ones by 13% in the median and were mostly too high, most of all in the magnets Fe and FeSn, at 1.7 and 2.6 times the measured."}, "notes": ["BoltzTraP2 interpolated the bands from 176 irreducible k-points. The sums over the Fermi surface are at 300 K, without spin–orbit coupling. The plasma frequency is Drude's, unscreened. All electrons are taken to have one mean free path λ, which isn't calculated. Correlations that make electrons heavier are left out."], "caution": "Some of these results are doubtful; see the notes after them.", "values": {"plasma_frequency_eV": 1.87, "rms_fermi_velocity_1e5_m_per_s": 5.03, "resistivity_times_mean_free_path_1e-16_ohm_m2": 73.4, "lowest_plasma_frequency_eV": 0.43, "highest_plasma_frequency_eV": 3.13, "resistivity_times_mean_free_path_along_best_axis_1e-16_ohm_m2": 27.0, "resistivity_times_mean_free_path_along_worst_axis_1e-16_ohm_m2": null}, "structure": {"origin_choice": 2, "cell": {"a": 3.959, "b": 17.862, "c": 9.069}, "sites": [["Sr", "2a", 0.25, 0.25, 0.2506], ["Sr", "2b", 0.25, 0.75, 0.1495], ["Sr", "4e", 0.25, 0.0658, 0.8866], ["Sr", "4e", 0.25, 0.6107, 0.4655], ["Si", "2a", 0.25, 0.25, 0.5982], ["Si", "4e", 0.25, 0.058, 0.2575], ["Si", "4e", 0.25, 0.6172, 0.8491], ["N", "4e", 0.25, 0.1699, 0.7071]], "relaxed_in": "r²SCAN", "starting_structure": "a guess, made by putting other elements into another crystal's structure, and relaxing or resizing it with learned potentials"}, "ground_state": {"method": "r²SCAN", "program": "dft", "energy_above_hull_meV_per_atom": 47, "magnetic_order": "none"}, "notes_on_the_results": {"notes": ["The plasma frequency is 3.13 eV along a, 0.75 along b and 0.43 along c, with a root mean square of 1.87. On their own k-mesh, these sums have 0.13 states per eV and atom at the Fermi level.", "The resistivity times λ is 27.0 × 10⁻¹⁶ Ω m² along a, 347 along b and 1000 along c, with a harmonic mean of 73.4. A product of over 999 isn't given as a value, since it is only rough, and the k-mesh's noise can make it far too low.", "Its free electrons move almost only along one direction. Such a metal often opens a gap by a Peierls distortion, which needs a larger cell or less symmetry than the relaxation allows."]}, "run_times": {"this_property": ["r²SCAN single point with band energies, 5 runs (26 atoms, 80 k-points): from 27 s (bands at 70 k-points) to 55 s (bands at 320 k-points) on 16 vCPUs (AMD EPYC), summing to 3.3 min.", "BoltzTraP2, band interpolation and Boltzmann transport, 3 runs (26 atoms, 7 bands): from 2 s (32 irreducible k-points) to 2 s (176 irreducible k-points) on 4 vCPUs (Intel Xeon), summing to 6 s.", "Together these used 53 vCPU-minutes."]}}